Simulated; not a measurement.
{"material": "amorphous As₂₁Ga₁₃Te₆₆", "family": "chalcogenide glasses", "design": {"Ge": 0, "As": 21, "Sb": 0, "Si": 0, "Ga": 13, "chalcogens": {"Te": 100}}, "nominal_atomic_percent": {"As": 21, "Ga": 13, "Te": 66.0}, "method": "One small cell of this glass, which a learned potential quenched from the melt. r²SCAN-D3 in the DFT code relaxed the atoms without spin, in a cell whose volume the potential had set, and HSE06 was run on the result. A gap lies between a cell's highest filled and lowest empty levels at Γ. The gap without tail states leaves about four orbitals per hundred atoms out of each band. The formation energy is from the elements' crystals, with no correction. The quench is many orders of magnitude faster than any real melt's, and the glass has no hydrogen or pores, so a deposited film may be denser or lighter. This composition may crystallise or unmix when it is really melted. In tests r²SCAN-D3 lowered the potential's resting cells by 20 to 75 meV/atom, so the potential's structures are approximate.", "check_against_measurements": "None of these values has been checked against measurements.", "atoms_in_the_cell": {"As": 17, "Ga": 11, "Te": 54}, "shows_crystalline_order": false, "formation_energy_ev_per_atom": -0.015, "r2scan_gap_ev": 0.497, "r2scan_gap_without_tail_states_ev": 0.923, "hse06_gap_ev": 0.799, "hse06_gap_without_tail_states_ev": 1.252, "relaxation": {"converged": true, "steps": 29, "energy_change_ev": -4.414, "largest_force_left_ev_per_angstrom": 0.067}, "structure_from_the_learned_potential": {"cubic_cell_side_angstrom": 14.034, "positions_angstrom": {"As": [[6.895, 10.243, 0.333], [3.148, 13.34, 4.056], [1.427, 8.705, 2.873], [6.094, 9.373, 7.839], [7.341, 12.729, 0.068], [5.055, 8.088, 9.722], [10.529, 3.625, 1.771], [0.5, 4.82, 12.862], [10.749, 9.55, 12.779], [4.853, 0.056, 5.837], [6.489, 4.389, 1.82], [10.208, 1.334, 10.629], [0.096, 1.264, 0.257], [2.899, 0.947, 7.129], [11.634, 9.413, 2.849], [4.397, 11.131, 7.225], [2.458, 0.402, 0.557]], "Ga": [[12.146, 12.342, 10.479], [1.232, 7.743, 9.583], [11.372, 1.722, 3.175], [6.623, 7.775, 3.141], [6.437, 3.173, 7.086], [13.88, 1.588, 10.969], [2.243, 6.62, 13.105], [7.598, 1.164, 3.106], [11.355, 4.74, 5.518], [5.259, 11.418, 11.064], [6.516, 0.884, 10.152]], "Te": [[8.858, 2.21, 7.345], [12.419, 11.339, 4.478], [6.392, 5.769, 6.666], [9.408, 4.9, 3.76], [13.394, 1.841, 8.409], [9.911, 10.744, 1.373], [0.298, 3.738, 1.245], [1.152, 13.441, 5.737], [7.504, 10.78, 9.716], [8.712, 8.134, 11.578], [13.349, 5.97, 9.85], [8.085, 2.69, 11.242], [4.581, 5.659, 12.293], [8.697, 8.146, 4.723], [10.098, 4.734, 7.835], [5.702, 2.309, 4.652], [2.599, 3.24, 5.876], [2.618, 9.472, 6.175], [10.1, 13.09, 11.95], [12.112, 9.723, 10.399], [11.789, 2.617, 12.268], [3.07, 7.146, 1.518], [8.318, 2.486, 0.883], [10.478, 7.71, 7.831], [3.294, 6.47, 8.609], [1.945, 2.997, 11.654], [7.608, 13.351, 8.356], [10.848, 10.643, 6.822], [0.802, 4.415, 7.968], [5.477, 13.737, 12.316], [12.93, 2.752, 5.001], [2.001, 12.086, 1.573], [2.669, 1.636, 2.87], [4.801, 2.54, 9.044], [10.047, 5.727, 12.192], [12.026, 13.309, 8.028], [9.601, 0.188, 4.354], [7.094, 6.435, 9.531], [4.685, 9.739, 12.972], [12.768, 13.878, 1.953], [4.858, 6.179, 4.279], [0.36, 6.426, 3.639], [5.619, 10.12, 2.644], [11.84, 7.286, 13.68], [3.255, 11.831, 9.45], [12.531, 7.083, 5.668], [4.605, 3.619, 0.095], [1.603, 8.859, 11.918], [13.684, 9.604, 1.118], [0.331, 13.137, 11.603], [8.345, 10.79, 5.449], [7.411, 6.645, 0.901], [5.901, 13.476, 2.107], [0.454, 9.634, 7.915]]}}, "structure_relaxed_by_dft": {"cubic_cell_side_angstrom": 14.034, "positions_angstrom": {"As": [[7.085, 10.684, 0.126], [2.793, 13.947, 4.17], [1.605, 7.776, 3.183], [5.796, 9.441, 7.436], [7.102, 13.223, 13.806], [4.627, 8.133, 9.197], [10.625, 4.143, 2.143], [1.007, 4.565, 12.562], [11.404, 9.453, 13.143], [5.038, 0.131, 5.555], [6.575, 4.397, 1.717], [10.081, 0.992, 10.549], [13.854, 1.134, 0.28], [3.485, 1.021, 7.329], [11.644, 9.054, 2.961], [4.305, 11.393, 7.165], [2.233, 0.594, 0.784]], "Ga": [[11.814, 12.017, 10.29], [1.078, 7.58, 9.685], [11.444, 2.213, 3.479], [6.731, 7.762, 3.013], [6.781, 3.224, 6.799], [13.827, 1.063, 11.285], [2.715, 6.442, 13.118], [7.597, 1.4, 3.075], [11.258, 5.065, 5.966], [5.077, 11.223, 10.916], [6.548, 0.873, 10.014]], "Te": [[9.083, 1.971, 7.11], [12.284, 11.068, 4.584], [7.239, 5.862, 6.615], [9.288, 5.196, 4.149], [14.015, 1.248, 8.657], [10.727, 10.838, 1.223], [13.927, 3.767, 0.802], [1.193, 12.994, 6.033], [7.171, 10.72, 9.333], [9.091, 8.55, 12.122], [13.474, 5.481, 10.442], [8.112, 2.545, 11.193], [4.758, 5.208, 12.017], [8.898, 8.478, 4.365], [10.094, 5.353, 8.3], [5.665, 2.54, 4.521], [2.514, 3.068, 6.02], [2.323, 10.517, 5.638], [9.751, 12.624, 11.795], [11.706, 9.267, 9.875], [11.667, 2.355, 12.083], [3.389, 6.752, 1.589], [8.661, 2.784, 1.054], [10.177, 8.212, 7.653], [2.797, 6.923, 7.792], [2.082, 2.354, 11.78], [7.701, 13.417, 8.166], [10.324, 11.121, 6.506], [0.783, 4.031, 8.408], [5.193, 13.655, 11.97], [12.702, 2.951, 5.577], [2.185, 12.399, 2.137], [2.054, 2.139, 3.032], [5.031, 2.682, 8.743], [10.114, 5.971, 12.214], [11.872, 13.326, 7.941], [9.531, 0.576, 4.637], [6.617, 6.414, 9.356], [4.942, 9.684, 12.988], [12.381, 0.151, 2.196], [5.175, 6.407, 4.678], [0.402, 5.587, 4.016], [5.838, 10.3, 2.497], [12.08, 7.08, 0.067], [2.987, 11.574, 9.425], [12.833, 7.144, 5.72], [4.929, 3.291, 13.966], [1.806, 8.561, 11.99], [14.029, 9.105, 1.576], [13.973, 12.522, 11.712], [7.803, 11.1, 4.41], [7.28, 6.642, 0.713], [5.818, 13.951, 1.919], [14.015, 9.628, 8.477]]}}, "run_times": ["a learned potential's quench at 0.5 K/ps in LAMMPS, 4 melts to a run, 4 runs (400 atoms): 4,059 to 4,099 s each on 4 vCPUs (Intel Xeon).", "a learned potential's quench of 6 small cells in LAMMPS (82 atoms): 199 s on 4 vCPUs (AMD EPYC).", "r²SCAN-D3 relaxation, 6 runs (77 to 82 atoms): 182 to 665 s each on 16 vCPUs (AMD EPYC, Intel Xeon).", "r²SCAN-D3 single point, 6 runs (77 to 82 atoms): 10 to 62 s each on 16 vCPUs (AMD EPYC, Intel Xeon).", "HSE06 single point, 6 runs (77 to 82 atoms): 24 to 109 s each on 16 vCPUs (AMD EPYC, Intel Xeon)."]}